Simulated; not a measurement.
{"property": "ideal hydrostatic tensile strength", "host": "TaAl3", "host_structure": "D0₂₂", "load": "hydrostatic tension", "series": ["Ideal strengths of D0₂₂ TaAl3", "The ideal strength of crystals in hydrostatic tension"], "definition": "The crystal is expanded, with its atoms relaxed and its shape set so that the stress is the same in every direction. The strain is the mean linear one. The x axis is along [1 0 0]. The ideal strength is the first peak of the true stress against the engineering strain, along a path that keeps the cell's periodicity and the symmetry that the load leaves. It is an upper bound for a crystal with no defects, and real ones usually fail far below it.", "method": "r²SCAN, PBEsol and RPBE each relaxed the crystal and followed its own path, in VASP 6.6.1 (a patched build), in a cell of 4 atoms with 3,087 k-points and Methfessel–Paxton smearing of 0.2 eV. All values are from plane waves to 600 eV and the PAW datasets Ta_sv_GW and Al. Stresses were corrected for the basis's Pulay stress. An optimiser of ours relaxed whatever the load's symmetry leaves free, until what was left should change the stress by about 1% or 0.02 GPa, though a point, even the peak, can be some 6% high where the crystal is about to give way. The highest point was then nudged, within that symmetry, and relaxed again more tightly. A fall of under 2% or 0.12 GPa isn't counted as a peak. The peak is the highest calculated point, so its strain can be off by half a step, and its stress can be about 2% low. The runs had no spin, and at the highest stress a start from parallel moments found no lower state. r²SCAN's path was tested near its highest stress, and further back if it was unstable there. The test took the phonons by finite displacements (Phonopy), at the 8 wavevectors of a supercell of 32 atoms with 125 k-points, and long waves in every direction from the elastic constants under that stress. It misses instabilities at other wavevectors, and any that has healed by that strain. Wavevectors are in the conventional cell's reciprocal vectors. There is no spin–orbit coupling, zero-point motion or temperature.", "known_errors": "Values of this sort haven't been checked against measurements. In a sample of cases, a finer k-mesh with less smearing moved most peaks by under 1%, but several metals' by up to 7%. Where a curve pauses, the mesh can also decide whether that pause counts as the first peak, and so change the value severalfold. Single points in a second code, our DFT code, on the same structures gave most peak stresses within 2%, and all over 1 GPa within 6%. A metal's first slope is less certain than its peak. ", "peak_stress_GPa": {"r2SCAN": 24.6, "PBEsol": 23.6, "RPBE": 21.4}, "agreement": "The methods span 3.2 GPa, or 14% of their mean size.", "strain_at_the_peak_percent": {"r2SCAN": 16.0, "PBEsol": 16.0, "RPBE": 16.0}, "how_the_path_ends": {"r2SCAN, PBEsol and RPBE": "The stress passes through a smooth peak."}, "earlier_instability": "In r²SCAN no tested phonon or long wave is clearly unstable at a strain of 12.0%, where the stress is 97% of its highest.", "peak_stress_over_three_times_the_bulk_modulus_r2SCAN": 0.057, "unstrained_crystal": {"space_group": "I4/mmm (139)", "conventional_cell_to_which_the_indices_refer": {"r2SCAN": {"a_ang": 3.833, "c_ang": 8.496}, "PBEsol": {"a_ang": 3.83, "c_ang": 8.503}, "RPBE": {"a_ang": 3.882, "c_ang": 8.61}}, "three_times_the_bulk_modulus_from_the_elastic_constants_r2SCAN_GPa": 430, "the_same_from_a_parabola_through_the_path's_first_three_points_r2SCAN_GPa": 429, "structure_r2SCAN": {"cell_ang": [[-1.916, 1.916, 4.248], [1.916, -1.916, 4.248], [1.916, 1.916, -4.248]], "atoms_ang": ["Ta 0.000 0.000 0.000", "Al 0.000 0.000 4.248", "Al 0.000 1.916 2.124", "Al 1.916 0.000 2.124"]}}, "path_r2SCAN": {"columns": ["strain_percent", "stress_GPa", "energy_meV_per_atom", "volume_change_percent", "the_Ta–Al_bond_that_stretches_most_ang"], "rows": ["0.0 | 0.02 | 0.0 | 0.0 | 2.861", "0.8 | 3.28 | 4.0 | 2.4 | 2.884", "2.0 | 7.58 | 23.9 | 6.1 | 2.919", "4.0 | 13.3 | 89.7 | 12.5 | 2.977", "6.0 | 17.6 | 190.2 | 19.1 | 3.035", "8.0 | 20.6 | 318.6 | 26.0 | 3.093", "10.0 | 22.7 | 469.4 | 33.1 | 3.152", "12.0 | 23.9 | 637.4 | 40.5 | 3.212", "14.0 | 24.5 | 818.3 | 48.1 | 3.272", "16.0 | 24.6 | 1008.0 | 56.1 | 3.334", "18.0 | 24.3 | 1203.5 | 64.3 | 3.395", "20.0 | 23.6 | 1401.3 | 72.7 | 3.459"]}, "tests_of_stability_r2SCAN": {"columns": ["strain_percent", "lowest_phonon", "stiffness_of_the_softest_long_wave_GPa"], "rows": ["12.0 | 1.09 THz at q = (0, 0, 1) | 19.7"]}, "path_PBEsol_strain_percent_and_stress_GPa": "0.0 -0.01; 0.8 3.16; 2.0 7.3; 4.0 12.8; 6.0 16.9; 8.0 19.8; 10.0 21.7; 12.0 22.9; 14.0 23.5; 16.0 23.6; 18.0 23.3; 20.0 22.7", "path_RPBE_strain_percent_and_stress_GPa": "0.0 0.0; 0.8 2.9; 2.0 6.7; 4.0 11.7; 6.0 15.4; 8.0 18.1; 10.0 19.8; 12.0 20.9; 14.0 21.3; 16.0 21.4; 18.0 21.0; 20.0 20.4", "at_the_highest_stress_r2SCAN": {"space_group": "I4/mmm (139)", "stresses_xx_yy_zz_yz_xz_xy_GPa_tension_positive": [24.6, 24.6, 24.6, 0.0, 0.0, 0.0], "bonds_in_the_cell_with_their_lengths_unstrained_and_here_ang": ["8 Ta–Al: 2.86 to 3.33", "8 Al–Al: 2.86 to 3.33", "4 Ta–Al: 2.71 to 3.12", "4 Al–Al: 2.71 to 3.12"], "structure": {"cell_ang": [[-2.207, 2.207, 4.997], [2.207, -2.207, 4.997], [2.207, 2.207, -4.997]], "atoms_ang": ["Ta 0.000 0.000 0.000", "Al 0.000 0.000 4.997", "Al 0.000 2.207 2.498", "Al 2.207 0.000 2.498"]}}, "run_times": ["r²SCAN relaxation of the crystal, in VASP (4 atoms): 631 s on 16 vCPUs (AMD EPYC).", "r²SCAN relaxations along the path, in VASP, 2 runs (4 atoms): 256 to 1,321 s each on 16 vCPUs (AMD EPYC).", "r²SCAN single point at the peak, and a trial of moments, in VASP (4 atoms): 616 s on 16 vCPUs (AMD EPYC).", "r²SCAN phonons and stiffness of the unstrained crystal, in VASP (32 atoms): 1,838 s on 32 vCPUs (Intel Xeon).", "r²SCAN phonons and stiffness of the strained crystal, in VASP (32 atoms): 3,241 s on 32 vCPUs (AMD EPYC).", "PBEsol relaxation of the crystal, in VASP (4 atoms): 64 s on 16 vCPUs (AMD EPYC).", "PBEsol relaxations along the path, in VASP (4 atoms): 459 s on 16 vCPUs (Intel Xeon).", "RPBE relaxation of the crystal, in VASP (4 atoms): 93 s on 16 vCPUs (AMD EPYC).", "RPBE relaxations along the path, in VASP (4 atoms): 409 s on 16 vCPUs (Intel Xeon)."]}